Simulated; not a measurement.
{"material": "P2₁/c As₂Se₃(010) on Fm-3m RbI(110)", "family": "junctions of semiconductors and insulators", "design": {"substrate": "RbI", "film": "As2Se3", "fit": 1}, "method": "One abrupt interface between two stoichiometric slabs in vacuum, at 0 K, with the film strained to the substrate. Indices are on the axes of each space group's standard setting. Each crystal was relaxed beforehand in r²SCAN+rVV10 in VASP. The learned potential PET-MAD ranked its faces and endings, and with D3 chose the arrangement, and but for magnetic metals and some other magnets set the film's thinning and inner displacements and each slab's far face, which DFT holds as they are. r²SCAN+rVV10 in our DFT code (PAW, 480 eV, dipole correction) relaxed up to 6 Å on each side of the interface, and the same atoms of each slab alone, for up to three pairs of endings. The values are those of the pair with the highest work of separation less the cost of its two cuts, which is the potential's less what the bare slabs gain in DFT. Band edges are those of the unstrained bulk crystals in HSE06, plus any spin–orbit shift from r²SCAN in VASP, lined up by the atoms' potentials in each slab's middle, and followed to the interface along any field there.", "check_against_measurements": {"summary": "The valence offsets were compared with published measurements on 103 pairs, whatever face was measured, and the conduction offsets on 40, many of them derived from measured gaps. They were 0.91 and 0.93 eV off (root mean square). Half of the valence offsets were within 0.38 eV, but 19 missed by over 1 eV, and the worst by 3.9 eV. Sorted afterwards, those with a face that is said to be made neutral by a partly filled plane, or with a warning of a field, did no better than predicting no change, and those with a gap of over 6 eV were about 1.2 eV off. The work and the dipole are unchecked. About a fifth of the library was added after this comparison: most of its magnets, ordered alloys and semimetals, every crystal of over 24 atoms, and those with Pr, Nd or a noble gas.", "properties": {"valence offset": {"bar": "missed, with a mean error in a change of 0.92 eV, against a bar of 0.35 and 1.76 for predicting no change", "least_change_taken_as_resolved": "0.95 eV"}, "conduction offset": {"bar": "missed, with a mean error in a change of 0.70 eV, against a bar of 0.35 and 1.42 for predicting no change", "least_change_taken_as_resolved": "0.95 eV"}}}, "known_limit": "Our DFT code often warns that a k-mesh, which is shifted off Γ, lacks the crystal's symmetry. For 107 bulk crystals with that warning, the HSE06 gaps were within 0.1 eV of VASP's. Its effect on the slabs is untested.", "warnings": ["Nothing tests how far the two crystals would react in time, or whether this interface could be grown. Other faces, endings or oxygen contents can give very different values."], "substrate": {"formula": "RbI", "space_group": "Fm-3m", "lattice_lengths_A": [7.315, 7.315, 7.315], "face": "(110)", "cells_in_the_ending": 1, "outer_planes_before_relaxing": "RbI, RbI at 2.6 Å", "on_the_relaxed_bare_face": "each element's outermost atom lies at a depth of 0.0 Å for I and 0.1 Å for Rb", "hse06_gap_eV": 4.61, "r2scan_rvv10_gap_without_spin_orbit_coupling_eV": 4.42, "spin_orbit_coupling_included": true, "bare_ionisation_energy_eV": 5.93, "bare_electron_affinity_eV": 1.33}, "film": {"formula": "As2Se3", "space_group": "P2_1/c", "lattice_lengths_A": [4.306, 9.982, 12.828], "face": "(010)", "cells_in_the_ending": 1, "outer_planes_before_relaxing": "Se₂, As₂Se at 1.0 Å, As₂Se at 2.2 Å, Se₂ at 3.0 Å", "on_the_relaxed_bare_face": "each element's outermost atom lies at a depth of 0.0 Å for Se and 0.8 Å for As", "note": "The lattice lengths are the unstrained crystal's, and the bare levels the strained film's.", "hse06_gap_eV": 1.96, "r2scan_rvv10_gap_without_spin_orbit_coupling_eV": 1.47, "spin_orbit_coupling_included": true, "bare_ionisation_energy_eV": 5.62, "bare_electron_affinity_eV": 3.66}, "fit": "3 cells of As₂Se₃(010) on 4 of RbI(110), with [100] along [1-1-1], in 151.4 Å² and 206 atoms; the film is strained by −1.2% and −2.2% in the plane and +1.2% along its normal", "values": {"valence_offset_eV": 0.57, "conduction_offset_eV": -2.07, "work_of_separation_J_per_m2": 0.22, "shortest_distance_across_A": 3.45, "interface_dipole_eV": 0.26, "alignment": "straddling (type I), with the lower conduction edge in As₂Se₃ and the higher valence edge in As₂Se₃"}, "standard_errors": {}, "definitions": {"valence_offset_eV": "The film's valence edge less the substrate's.", "conduction_offset_eV": "The film's conduction edge less the substrate's.", "work_of_separation_J_per_m2": "The energy to part the interface into two relaxed slabs, with the film still strained.", "shortest_distance_across_A": "The shortest distance between an atom of the substrate and one of the film.", "interface_dipole_eV": "How far joining raises the film's levels against the substrate's, from where a common vacuum level puts them."}, "search": ["the learned potential PET-MAD, with D3's dispersion, relaxed 32 placings, and has a work of separation of 0.25 J/m² for this one", "RbI ends, before relaxing and in one cell of its face, in RbI, RbI at 2.6 Å", "As₂Se₃ ends, before relaxing and in one cell of its face, in Se₂, As₂Se at 1.0 Å, As₂Se at 2.2 Å, Se₂ at 3.0 Å"], "other_endings": [], "bonding": "shortest distance across 3.45 Å (Se–I, the film's atom first); contacts within 1.17 times their covalent radii and 0.7 Å of both atoms' shortest: Se–Rb 4.0 per nm² at 3.47–3.88 Å, As–Rb 1.3 per nm² at 3.82–3.92 Å", "structure": {"cell_A": [[10.345, 7.315, 0.0], [-10.345, 7.315, 0.0], [0.0, 0.0, 56.0]], "symbols": "Rb I Rb I Rb I Rb I Rb I Rb I Rb I Rb I Rb I Rb I Rb I Rb I Rb I Rb I Rb I Rb I Rb I Rb I Rb I Rb I Rb I Rb I Rb I Rb I Rb I Rb I Rb I Rb I Se Se As As Se Se As As Se Se Se Se As As Se Se As As Se Se Se Se As As Se Se As As Se Se Se Se As As Se Se As As Se Se Se Se As As Se Se As As Se Se Se Se As As Se Se As As Se Se Se Se As As Se Se As As Se Se Se Se As As Se Se As As Se Se Se Se As As Se Se As As Se Se Se Se As As Se Se As As Se Se Se Se As As Se Se As As Se Se Se Se As As Se Se As As Se Se Se Se As As Se Se As As Se Se Se Se As As Se Se As As Se Se Se Se As As Se Se As As Se Se", "substrate_atoms": 56, "positions_from_the_learned_potential_A": [[-10.34, 7.32, 7.27], [5.17, 3.66, 7.19], [-2.58, 10.98, 9.72], [-2.59, 7.32, 9.71], [-5.17, 7.32, 12.34], [-0.0, 10.97, 12.34], [-2.59, 10.97, 14.93], [-2.59, 7.32, 14.93], [-5.17, 7.32, 17.51], [5.17, 3.66, 17.51], [-2.62, 11.0, 19.99], [-2.57, 7.3, 20.12], [-5.07, 7.34, 22.78], [-5.24, 10.85, 22.31], [5.17, 7.32, 7.27], [0.0, 3.66, 7.19], [2.59, 3.66, 9.72], [-7.76, 7.32, 9.71], [0.0, 0.0, 12.34], [5.17, 3.66, 12.34], [2.59, 3.66, 14.93], [-7.76, 7.32, 14.93], [0.0, 0.0, 17.51], [0.0, 3.66, 17.51], [2.42, 3.66, 20.15], [-7.7, 7.32, 20.15], [-10.15, 7.4, 22.79], [-0.15, 3.88, 22.85], [-5.17, 7.32, 7.27], [0.0, 10.98, 7.19], [2.59, 10.98, 9.72], [2.58, 7.32, 9.71], [0.0, 7.32, 12.34], [5.17, 10.97, 12.34], [2.59, 10.97, 14.93], [2.59, 7.32, 14.93], [0.0, 7.32, 17.51], [0.0, 10.97, 17.51], [2.64, 10.97, 20.12], [2.61, 7.3, 20.15], [0.01, 7.56, 22.64], [-0.08, 11.17, 22.31], [0.0, 7.32, 7.27], [-5.17, 3.66, 7.19], [-2.58, 3.66, 9.72], [7.76, 7.32, 9.71], [5.17, 7.32, 12.34], [-0.0, 3.66, 12.34], [-2.59, 3.66, 14.93], [7.76, 7.32, 14.93], [5.17, 7.32, 17.51], [-5.17, 3.66, 17.51], [-2.58, 3.66, 20.19], [7.83, 7.36, 20.18], [5.27, 7.09, 22.72], [5.19, 10.7, 22.65], [-0.41, 1.64, 48.81], [-3.49, 5.97, 48.62], [-0.69, 14.02, 47.94], [-5.71, 6.44, 47.76], [-0.33, 4.98, 47.74], [-5.49, 8.64, 46.75], [-0.55, 2.78, 46.71], [-2.4, 5.47, 46.56], [1.67, 2.31, 45.87], [-2.14, 7.72, 45.66], [-3.22, 2.6, 43.78], [-7.02, 7.99, 43.48], [-2.98, 4.86, 42.9], [-4.81, 7.54, 42.65], [0.15, 1.66, 42.68], [-5.03, 5.32, 41.64], [0.36, 3.88, 41.67], [-4.7, 10.95, 41.43], [-1.86, 4.33, 40.85], [-4.95, 8.69, 40.53], [-0.33, 1.71, 38.74], [-3.43, 6.09, 38.43], [-0.59, 14.09, 37.84], [-5.64, 6.53, 37.6], [-0.26, 5.09, 37.63], [-5.43, 8.75, 36.58], [-0.47, 2.88, 36.63], [-2.31, 5.57, 36.38], [1.74, 2.43, 35.79], [-2.05, 7.81, 35.48], [-3.22, 2.6, 33.68], [-7.02, 7.99, 33.38], [-2.98, 4.86, 32.8], [-4.81, 7.54, 32.55], [0.15, 1.66, 32.58], [-5.03, 5.32, 31.55], [0.36, 3.88, 31.57], [-4.7, 10.95, 31.33], [-1.86, 4.33, 30.75], [-4.95, 8.69, 30.44], [-0.48, 1.65, 28.45], [-3.52, 5.88, 28.32], [-0.72, 13.99, 27.7], [-5.78, 6.4, 27.66], [-0.41, 4.93, 27.29], [-5.56, 8.59, 26.56], [-0.58, 2.74, 26.27], [-2.54, 5.4, 26.18], [1.7, 2.27, 25.55], [-2.29, 7.7, 25.37], [6.49, 6.51, 48.81], [3.4, 10.84, 48.62], [-4.14, 11.58, 47.94], [1.18, 11.31, 47.76], [6.57, 9.86, 47.74], [1.4, 13.52, 46.75], [6.34, 7.65, 46.71], [4.5, 10.34, 46.56], [8.57, 7.19, 45.87], [-5.58, 5.29, 45.66], [3.68, 7.48, 43.78], [-0.13, 12.86, 43.48], [3.92, 9.73, 42.9], [2.09, 12.41, 42.65], [7.05, 6.54, 42.68], [1.87, 10.2, 41.64], [7.26, 8.75, 41.67], [-8.14, 8.51, 41.43], [5.04, 9.21, 40.85], [-8.4, 6.25, 40.53], [6.57, 6.59, 38.74], [3.47, 10.97, 38.43], [-4.03, 11.65, 37.84], [1.25, 11.41, 37.6], [-3.71, 2.66, 37.63], [-8.88, 6.31, 36.58], [6.42, 7.75, 36.63], [4.58, 10.44, 36.38], [8.64, 7.31, 35.79], [-5.5, 5.37, 35.48], [3.68, 7.48, 33.68], [-0.13, 12.86, 33.38], [3.92, 9.73, 32.8], [2.09, 12.41, 32.55], [7.05, 6.54, 32.58], [1.87, 10.2, 31.55], [7.26, 8.75, 31.57], [-8.14, 8.51, 31.33], [5.04, 9.21, 30.75], [-8.4, 6.25, 30.44], [6.41, 6.53, 28.57], [3.39, 10.8, 28.37], [-4.17, 11.55, 27.78], [1.14, 11.26, 27.62], [6.53, 9.86, 27.36], [1.35, 13.47, 26.54], [6.27, 7.64, 26.45], [4.39, 10.33, 26.23], [8.48, 7.06, 25.61], [-5.74, 5.32, 25.52], [3.04, 4.07, 48.81], [-0.04, 8.41, 48.62], [-7.59, 9.14, 47.94], [-2.26, 8.87, 47.76], [3.12, 7.42, 47.74], [-2.05, 11.08, 46.75], [2.89, 5.22, 46.71], [1.05, 7.91, 46.56], [5.12, 4.75, 45.87], [1.31, 10.16, 45.66], [0.23, 5.04, 43.78], [-3.58, 10.43, 43.48], [0.47, 7.29, 42.9], [-1.36, 9.98, 42.65], [3.6, 4.1, 42.68], [-1.58, 7.76, 41.64], [3.81, 6.31, 41.67], [-1.25, 13.38, 41.43], [1.59, 6.77, 40.85], [-1.5, 11.13, 40.53], [3.12, 4.15, 38.74], [0.02, 8.53, 38.43], [-7.48, 9.22, 37.84], [-2.19, 8.97, 37.6], [3.18, 7.53, 37.63], [-1.99, 11.19, 36.58], [2.98, 5.32, 36.63], [1.14, 8.0, 36.38], [5.19, 4.87, 35.79], [1.39, 10.25, 35.48], [0.23, 5.04, 33.68], [-3.58, 10.43, 33.38], [0.47, 7.29, 32.8], [-1.36, 9.98, 32.55], [3.6, 4.1, 32.58], [-1.58, 7.76, 31.55], [3.81, 6.31, 31.57], [-1.25, 13.38, 31.33], [1.59, 6.77, 30.75], [-1.5, 11.13, 30.44], [2.91, 4.01, 28.56], [-0.15, 8.29, 28.34], [-7.67, 9.06, 27.68], [-2.37, 8.82, 27.5], [3.1, 7.38, 27.45], [-2.12, 11.04, 26.55], [2.85, 5.15, 26.45], [1.02, 7.9, 26.29], [5.08, 4.62, 25.69], [1.26, 10.17, 25.5]], "relaxed_positions_A": [[-10.34, 7.32, 7.27], [5.17, 3.66, 7.19], [-2.58, 10.98, 9.72], [-2.59, 7.32, 9.71], [-5.17, 7.32, 12.34], [0.0, 10.97, 12.34], [-2.59, 10.97, 14.93], [-2.59, 7.32, 14.93], [-5.17, 7.32, 17.51], [5.17, 3.66, 17.51], [-2.63, 10.99, 19.99], [-2.58, 7.29, 20.14], [-5.09, 7.32, 22.74], [-5.26, 10.84, 22.35], [5.17, 7.32, 7.27], [0.0, 3.66, 7.19], [2.59, 3.66, 9.72], [-7.76, 7.32, 9.71], [0.0, 0.0, 12.34], [5.17, 3.66, 12.34], [2.59, 3.66, 14.93], [-7.76, 7.32, 14.93], [0.0, 0.0, 17.51], [0.0, 3.66, 17.51], [2.43, 3.66, 20.12], [-7.7, 7.33, 20.16], [-10.17, 7.41, 22.75], [-0.16, 3.89, 22.95], [-5.17, 7.32, 7.27], [0.0, 10.98, 7.19], [2.59, 10.98, 9.72], [2.58, 7.32, 9.71], [0.0, 7.32, 12.34], [5.17, 10.97, 12.34], [2.59, 10.97, 14.93], [2.59, 7.32, 14.93], [0.0, 7.32, 17.51], [0.0, 10.97, 17.51], [2.63, 10.98, 20.1], [2.62, 7.3, 20.17], [0.01, 7.58, 22.61], [-0.08, 11.18, 22.35], [0.0, 7.32, 7.27], [-5.17, 3.66, 7.19], [-2.58, 3.66, 9.72], [7.76, 7.32, 9.71], [5.17, 7.32, 12.34], [0.0, 3.66, 12.34], [-2.59, 3.66, 14.93], [7.76, 7.32, 14.93], [5.17, 7.32, 17.51], [-5.17, 3.66, 17.51], [-2.59, 3.66, 20.16], [7.83, 7.36, 20.19], [5.27, 7.07, 22.7], [5.2, 10.69, 22.71], [-0.45, 1.51, 48.78], [-3.54, 5.84, 48.59], [-0.74, 13.89, 47.91], [-5.76, 6.31, 47.73], [-0.37, 4.86, 47.71], [-5.54, 8.52, 46.73], [-0.6, 2.65, 46.69], [-2.44, 5.34, 46.53], [1.62, 2.18, 45.84], [-2.18, 7.6, 45.63], [-3.26, 2.48, 43.75], [-7.07, 7.86, 43.45], [-3.02, 4.73, 42.87], [-4.86, 7.41, 42.62], [0.11, 1.54, 42.65], [-5.07, 5.2, 41.62], [0.32, 3.75, 41.64], [-4.74, 10.82, 41.4], [-1.9, 4.2, 40.82], [-5.0, 8.57, 40.51], [-0.37, 1.59, 38.71], [-3.47, 5.96, 38.41], [-0.63, 13.97, 37.81], [-5.69, 6.41, 37.57], [-0.31, 4.97, 37.61], [-5.48, 8.62, 36.56], [-0.52, 2.75, 36.6], [-2.36, 5.44, 36.36], [1.7, 2.31, 35.76], [-2.1, 7.69, 35.46], [-3.26, 2.48, 33.65], [-7.07, 7.86, 33.36], [-3.02, 4.73, 32.77], [-4.86, 7.41, 32.53], [0.11, 1.54, 32.56], [-5.07, 5.2, 31.52], [0.32, 3.75, 31.54], [-4.74, 10.82, 31.3], [-1.9, 4.2, 30.72], [-5.0, 8.57, 30.41], [-0.48, 1.67, 28.44], [-3.51, 5.89, 28.29], [-0.7, 14.0, 27.71], [-5.78, 6.4, 27.66], [-0.43, 4.93, 27.32], [-5.57, 8.57, 26.54], [-0.57, 2.75, 26.26], [-2.53, 5.42, 26.15], [1.71, 2.29, 25.54], [-2.27, 7.73, 25.36], [6.45, 6.39, 48.78], [3.36, 10.72, 48.59], [-4.18, 11.45, 47.91], [1.14, 11.19, 47.73], [6.53, 9.74, 47.71], [1.36, 13.4, 46.73], [6.3, 7.53, 46.69], [4.46, 10.22, 46.53], [8.52, 7.06, 45.84], [-5.63, 5.16, 45.63], [3.63, 7.35, 43.75], [-0.17, 12.74, 43.45], [3.87, 9.61, 42.87], [2.04, 12.29, 42.62], [7.01, 6.41, 42.65], [1.82, 10.07, 41.62], [7.21, 8.63, 41.64], [-8.19, 8.38, 41.4], [5.0, 9.08, 40.82], [-8.44, 6.13, 40.51], [6.52, 6.46, 38.71], [3.42, 10.84, 38.41], [-4.08, 11.53, 37.81], [1.21, 11.29, 37.57], [-3.76, 2.53, 37.61], [-8.93, 6.19, 36.56], [6.38, 7.63, 36.6], [4.54, 10.32, 36.36], [8.6, 7.18, 35.76], [-5.55, 5.25, 35.46], [3.63, 7.35, 33.65], [-0.17, 12.74, 33.36], [3.87, 9.61, 32.77], [2.04, 12.29, 32.53], [7.01, 6.41, 32.56], [1.82, 10.07, 31.52], [7.21, 8.63, 31.54], [-8.19, 8.38, 31.3], [5.0, 9.08, 30.72], [-8.44, 6.13, 30.41], [6.41, 6.54, 28.56], [3.41, 10.8, 28.35], [-4.15, 11.56, 27.77], [1.17, 11.28, 27.63], [6.52, 9.85, 27.4], [1.35, 13.46, 26.52], [6.3, 7.65, 26.44], [4.4, 10.35, 26.21], [8.5, 7.05, 25.63], [-5.73, 5.33, 25.5], [3.0, 3.95, 48.78], [-0.09, 8.28, 48.59], [-7.63, 9.02, 47.91], [-2.31, 8.75, 47.73], [3.08, 7.3, 47.71], [-2.09, 10.96, 46.73], [2.85, 5.09, 46.69], [1.01, 7.78, 46.53], [5.07, 4.62, 45.84], [1.27, 10.04, 45.63], [0.18, 4.91, 43.75], [-3.62, 10.3, 43.45], [0.43, 7.17, 42.87], [-1.41, 9.85, 42.62], [3.56, 3.98, 42.65], [-1.62, 7.63, 41.62], [3.77, 6.19, 41.64], [-1.29, 13.26, 41.4], [1.55, 6.64, 40.82], [-1.55, 11.01, 40.51], [3.07, 4.02, 38.71], [-0.03, 8.4, 38.41], [-7.53, 9.09, 37.81], [-2.24, 8.85, 37.57], [3.14, 7.41, 37.61], [-2.03, 11.06, 36.56], [2.93, 5.19, 36.6], [1.09, 7.88, 36.36], [5.15, 4.74, 35.76], [1.35, 10.13, 35.46], [0.18, 4.91, 33.65], [-3.62, 10.3, 33.36], [0.43, 7.17, 32.77], [-1.41, 9.85, 32.53], [3.56, 3.98, 32.56], [-1.62, 7.63, 31.52], [3.77, 6.19, 31.54], [-1.29, 13.26, 31.3], [1.55, 6.64, 30.72], [-1.55, 11.01, 30.41], [2.88, 4.02, 28.54], [-0.14, 8.29, 28.32], [-7.68, 9.06, 27.67], [-2.35, 8.83, 27.51], [3.08, 7.36, 27.48], [-2.12, 11.04, 26.52], [2.86, 5.17, 26.43], [1.03, 7.92, 26.28], [5.1, 4.6, 25.68], [1.24, 10.19, 25.5]], "largest_force_eV_per_A": 0.037}, "run_times": ["structure search with the learned potential PET-MAD and D3 (206 atoms): 516 s on 16 vCPUs (AMD EPYC).", "r²SCAN+rVV10 potentials and edges of a bulk crystal in our DFT code, 2 runs (2 to 20 atoms): 3 to 7 s each on 16 vCPUs (AMD EPYC).", "HSE06 band edges of a bulk crystal in our DFT code, 2 runs (2 to 20 atoms): 5 to 35 s each on 16 vCPUs (AMD EPYC).", "r²SCAN+rVV10 relaxation of a slab in our DFT code, 3 runs (56 to 206 atoms): 49 to 850 s each on 16 vCPUs (AMD EPYC).", "r²SCAN+rVV10 single point of a slab in our DFT code, 3 runs (56 to 206 atoms): 28 to 338 s each on 16 vCPUs (AMD EPYC)."]}